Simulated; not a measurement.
{"material": "P4/nmm ThOSe(001) on P-3m1 BaMg₂Sb₂(0001)", "family": "junctions of semiconductors and insulators", "design": {"substrate": "BaMg2Sb2", "film": "ThOSe", "fit": 1}, "method": "One abrupt interface between two stoichiometric slabs in vacuum, at 0 K, with the film strained to the substrate. Each crystal was relaxed beforehand in r²SCAN+rVV10 in VASP. The learned potential PET-MAD ranked its faces and endings, and with D3 chose the arrangement, and but for a ferromagnet set the film's thinning and inner displacements and each slab's far face, which DFT holds as they are. r²SCAN+rVV10 in our DFT code (PAW, 480 eV, dipole correction) relaxed up to 6 Å on each side of the interface, and the same atoms of each slab alone, for up to three pairs of endings. The values are those of the pair with the highest work of separation less what its two cuts cost in the potential. Band edges are those of the unstrained bulk crystals in HSE06, plus any spin–orbit shift from r²SCAN in VASP, lined up by the atoms' potentials in each slab's middle, and followed to the interface along any field there.", "check_against_measurements": {"summary": "The valence offsets were compared with published measurements on 103 pairs, whatever face was measured, and the conduction offsets on 40, many of them derived from measured gaps. They were 0.91 and 0.93 eV off (root mean square). Half of the valence offsets were within 0.38 eV, but 19 missed by over 1 eV, and the worst by 3.9 eV. Sorted afterwards, those with a face that is said to be made neutral by a partly filled plane, or with a warning of a field, did no better than predicting no change, and those with a gap of over 6 eV were about 1.2 eV off. The work and the dipole are unchecked. About a fifth of the library was added after this comparison: most of its magnets, ordered alloys and semimetals, every crystal of over 24 atoms, and those with Pr, Nd or a noble gas.", "properties": {"valence offset": {"bar": "missed, with a mean error in a change of 0.92 eV, against a bar of 0.35 and 1.76 for predicting no change", "least_change_taken_as_resolved": "0.95 eV"}, "conduction offset": {"bar": "missed, with a mean error in a change of 0.70 eV, against a bar of 0.35 and 1.42 for predicting no change", "least_change_taken_as_resolved": "0.95 eV"}}}, "warnings": ["Nothing tests whether the two crystals would react, or whether this interface could be grown. Other faces, endings or oxygen contents can give very different values."], "caution": "Some of these results are doubtful; see the notes after them.", "substrate": {"formula": "BaMg2Sb2", "space_group": "P-3m1", "lattice_lengths_A": [4.776, 4.776, 8.149], "face": "(0001)", "cells_in_the_ending": 1, "outer_planes_before_relaxing": "Mg, Sb at 0.9 Å", "hse06_gap_eV": 1.17, "spin_orbit_coupling_included": true, "bare_ionisation_energy_eV": 4.18, "bare_electron_affinity_eV": 3.02}, "film": {"formula": "ThOSe", "space_group": "P4/nmm", "lattice_lengths_A": [4.03, 4.03, 7.042], "face": "(001)", "cells_in_the_ending": 1, "outer_planes_before_relaxing": "Se, Th at 1.2 Å, O₂ at 2.5 Å", "hse06_gap_eV": 1.31, "spin_orbit_coupling_included": true, "bare_ionisation_energy_eV": 6.32, "bare_electron_affinity_eV": 5.01}, "fit": "6 cells of ThOSe(001) on 5 of BaMg₂Sb₂(0001), with [010] along [1-100], in 98.8 Å² and 219 atoms; the film is strained by +2.6% and −1.2% in the plane and −0.5% along its normal", "values": {"valence_offset_eV": -1.54, "conduction_offset_eV": -1.4, "work_of_separation_J_per_m2": 0.57, "shortest_distance_across_A": 2.65, "interface_dipole_eV": 0.6, "alignment": "a broken gap (type III), with the lower conduction edge in ThOSe and the higher valence edge in BaMg₂Sb₂"}, "standard_errors": {"valence_offset_eV": 0.2, "conduction_offset_eV": 0.2}, "definitions": {"valence_offset_eV": "The film's valence edge less the substrate's.", "conduction_offset_eV": "The film's conduction edge less the substrate's.", "work_of_separation_J_per_m2": "The energy to part the interface into two relaxed slabs, with the film still strained.", "shortest_distance_across_A": "The shortest distance between an atom of the substrate and one of the film.", "interface_dipole_eV": "How far joining raises the film's levels against the substrate's, from where a common vacuum level puts them.", "standard_errors": "Rough allowances for tied endings, a field in a slab or charge in r²SCAN's bands. They aren't statistical, and leave out the method's own error."}, "search": ["the learned potential PET-MAD, with D3's dispersion, relaxed 32 placings, and has a work of separation of 0.64 J/m² for this one", "BaMg₂Sb₂ ends, before relaxing and in one cell of its face, in Mg, Sb at 0.9 Å", "ThOSe ends, before relaxing and in one cell of its face, in Se, Th at 1.2 Å, O₂ at 2.5 Å"], "other_endings": [], "bonding": "shortest distance across 2.65 Å (Se–Mg, the film's atom first); contacts within 1.17 times their covalent radii and 0.7 Å of both atoms' shortest: Se–Mg 5.1 per nm² at 2.65–2.90 Å", "structure": {"cell_A": [[0.0, 8.272, 0.0], [-11.94, -4.136, 0.0], [0.0, 0.0, 64.0]], "symbols": "Mg Sb Ba Sb Mg Mg Sb Ba Sb Mg Mg Sb Ba Sb Mg Mg Sb Ba Sb Mg Mg Sb Ba Sb Mg Mg Sb Ba Sb Mg Mg Sb Ba Sb Mg Mg Sb Ba Sb Mg Mg Sb Ba Sb Mg Mg Sb Ba Sb Mg Mg Sb Ba Sb Mg Mg Sb Ba Sb Mg Mg Sb Ba Sb Mg Mg Sb Ba Sb Mg Mg Sb Ba Sb Mg Se Th O O Th Se Se Th O O Th Se Se Th O O Th Se Se Th O O Th Se Se Th O O Th Se Se Th O O Th Se Se Th O O Th Se Se Th O O Th Se Se Th O O Th Se Se Th O O Th Se Se Th O O Th Se Se Th O O Th Se Se Th O O Th Se Se Th O O Th Se Se Th O O Th Se Se Th O O Th Se Se Th O O Th Se Se Th O O Th Se Se Th O O Th Se Se Th O O Th Se Se Th O O Th Se Se Th O O Th Se Se Th O O Th Se Se Th O O Th Se", "substrate_atoms": 75, "positions_from_the_learned_potential_A": [[-7.17, 1.38, 6.62], [-9.55, 2.76, 7.15], [-9.55, 0.0, 9.46], [-7.16, 1.38, 11.64], [-9.55, 2.76, 12.52], [-7.16, 1.38, 14.54], [-9.55, 2.76, 15.41], [-9.55, -0.0, 17.6], [-7.16, 1.38, 19.79], [-9.55, 2.76, 20.67], [-7.16, 1.38, 22.69], [-9.55, 2.76, 23.56], [-9.54, -0.0, 25.79], [-7.14, 1.36, 27.95], [-9.48, 2.79, 28.7], [-2.39, 1.38, 6.62], [-4.78, 2.76, 7.15], [-4.77, 0.0, 9.46], [-2.39, 1.38, 11.64], [-4.78, 2.76, 12.52], [-2.39, 1.38, 14.54], [-4.78, 2.76, 15.41], [-4.78, -0.0, 17.6], [-2.39, 1.38, 19.79], [-4.78, 2.76, 20.67], [-2.39, 1.38, 22.69], [-4.78, 2.76, 23.56], [-4.78, -0.02, 25.83], [-2.42, 1.36, 27.96], [-4.78, 2.78, 28.71], [-4.78, 5.52, 6.62], [-7.17, -1.38, 7.15], [-7.16, 4.14, 9.46], [-4.78, 5.51, 11.64], [-7.16, -1.38, 12.52], [-4.78, 5.51, 14.54], [-7.16, -1.38, 15.41], [-7.16, 4.14, 17.6], [-4.78, 5.51, 19.79], [-7.16, -1.38, 20.67], [-4.78, 5.51, 22.69], [-7.16, -1.38, 23.56], [-7.16, 4.15, 25.84], [-4.78, 5.54, 28.02], [-7.29, -1.35, 28.76], [-9.56, -2.76, 6.62], [-0.0, 2.76, 7.15], [-11.94, -4.13, 9.46], [-9.55, -2.76, 11.64], [0.0, 2.76, 12.52], [-9.55, -2.76, 14.54], [0.0, 2.76, 15.41], [0.0, 0.0, 17.6], [-9.55, -2.76, 19.79], [0.0, 2.76, 20.67], [-9.55, -2.76, 22.69], [0.0, 2.76, 23.56], [-0.02, -0.0, 25.8], [-9.63, -2.77, 27.9], [-0.07, 2.78, 28.7], [-0.0, 5.52, 6.62], [-2.39, 6.89, 7.15], [-2.39, 4.14, 9.46], [0.0, 5.51, 11.64], [-2.39, 6.89, 12.52], [0.0, 5.51, 14.54], [-2.39, 6.89, 15.41], [-2.39, 4.14, 17.6], [0.0, 5.51, 19.79], [-2.39, 6.89, 20.67], [0.0, 5.51, 22.69], [-2.39, 6.89, 23.56], [-2.4, 4.15, 25.84], [-11.87, 1.37, 27.91], [-2.28, 6.93, 28.76], [-10.75, 1.05, 57.38], [-8.76, 3.11, 56.11], [-8.75, 1.04, 54.81], [-10.74, 3.11, 54.83], [-10.75, 1.05, 53.51], [-8.76, 3.11, 52.32], [-10.75, 1.05, 50.38], [-8.76, 3.11, 49.16], [-8.76, 1.05, 47.84], [-10.75, 3.11, 47.85], [-10.75, 1.05, 46.52], [-8.76, 3.11, 45.31], [-10.75, 1.05, 43.37], [-8.76, 3.11, 42.15], [-8.76, 1.05, 40.83], [-10.75, 3.11, 40.84], [-10.75, 1.05, 39.52], [-8.76, 3.11, 38.3], [-10.75, 1.05, 36.36], [-8.76, 3.11, 35.19], [-8.76, 1.04, 33.84], [-10.76, 3.11, 33.84], [-10.75, 1.05, 32.59], [-8.8, 3.11, 31.3], [-10.75, -3.09, 57.38], [-8.76, -1.03, 56.11], [-8.75, 5.18, 54.81], [-10.74, -1.02, 54.83], [-10.75, -3.09, 53.51], [-8.76, -1.02, 52.32], [-10.75, -3.09, 50.38], [-8.76, -1.02, 49.16], [-8.76, 5.18, 47.84], [-10.75, -1.02, 47.85], [-10.75, -3.09, 46.52], [-8.76, -1.02, 45.31], [-10.75, -3.09, 43.37], [-8.76, -1.02, 42.15], [-8.76, 5.18, 40.83], [-10.75, -1.02, 40.84], [-10.75, -3.09, 39.52], [-8.76, -1.02, 38.3], [-10.75, -3.09, 36.36], [-8.75, -1.02, 35.19], [-8.76, 5.18, 33.84], [-10.73, -1.03, 33.84], [-10.75, -3.09, 32.59], [-8.67, -1.03, 31.26], [-2.79, 5.18, 57.38], [-0.8, 7.25, 56.11], [-0.79, 5.18, 54.81], [-2.78, 7.25, 54.83], [-2.79, 5.18, 53.51], [-0.8, 7.25, 52.32], [-2.79, 5.18, 50.38], [-0.8, 7.25, 49.16], [-0.8, 5.18, 47.84], [-2.79, 7.25, 47.85], [-2.79, 5.18, 46.52], [-0.8, 7.25, 45.31], [-2.79, 5.18, 43.37], [-0.8, 7.25, 42.15], [-0.8, 5.18, 40.83], [-2.79, 7.25, 40.84], [-2.79, 5.18, 39.52], [-0.8, 7.25, 38.3], [-2.79, 5.18, 36.36], [-0.8, 7.25, 35.2], [-0.79, 5.17, 33.84], [-2.78, 7.25, 33.88], [-2.8, 5.2, 32.62], [-0.87, 7.24, 31.26], [-2.79, 1.05, 57.38], [-0.8, 3.11, 56.11], [-0.79, 1.04, 54.81], [-2.78, 3.11, 54.83], [-2.79, 1.05, 53.51], [-0.8, 3.11, 52.32], [-2.79, 1.05, 50.38], [-0.8, 3.11, 49.16], [-0.8, 1.05, 47.84], [-2.79, 3.11, 47.85], [-2.79, 1.05, 46.52], [-0.8, 3.11, 45.31], [-2.79, 1.05, 43.37], [-0.8, 3.11, 42.15], [-0.8, 1.05, 40.83], [-2.79, 3.11, 40.84], [-2.79, 1.05, 39.52], [-0.8, 3.11, 38.3], [-2.79, 1.05, 36.36], [-0.8, 3.11, 35.19], [-0.79, 1.04, 33.84], [-2.77, 3.12, 33.85], [-2.8, 1.03, 32.58], [-0.75, 3.11, 31.29], [-6.77, 5.18, 57.38], [-4.78, -1.03, 56.11], [-4.77, 5.18, 54.81], [-6.76, -1.02, 54.83], [-6.77, 5.18, 53.51], [-4.78, -1.02, 52.32], [-6.77, 5.18, 50.38], [-4.78, -1.02, 49.16], [-4.78, 5.18, 47.84], [-6.77, -1.02, 47.85], [-6.77, 5.18, 46.52], [-4.78, -1.02, 45.31], [-6.77, 5.18, 43.37], [-4.78, -1.02, 42.15], [-4.78, 5.18, 40.83], [-6.77, -1.02, 40.84], [-6.77, 5.18, 39.52], [-4.78, -1.02, 38.3], [-6.77, 5.18, 36.36], [-4.78, -1.01, 35.2], [-4.77, 5.17, 33.85], [-6.77, -1.03, 33.88], [-6.76, 5.2, 32.62], [-4.77, -1.0, 31.33], [-6.77, 1.05, 57.38], [-4.78, 3.11, 56.11], [-4.77, 1.04, 54.81], [-6.76, 3.11, 54.83], [-6.77, 1.05, 53.51], [-4.78, 3.11, 52.32], [-6.77, 1.05, 50.38], [-4.78, 3.11, 49.16], [-4.78, 1.05, 47.84], [-6.77, 3.11, 47.85], [-6.77, 1.05, 46.52], [-4.78, 3.11, 45.31], [-6.77, 1.05, 43.37], [-4.78, 3.11, 42.15], [-4.78, 1.05, 40.83], [-6.77, 3.11, 40.84], [-6.77, 1.05, 39.52], [-4.78, 3.11, 38.3], [-6.77, 1.05, 36.36], [-4.78, 3.11, 35.2], [-4.78, 1.06, 33.87], [-6.78, 3.12, 33.85], [-6.76, 1.03, 32.58], [-4.78, 3.11, 31.34]], "relaxed_positions_A": [[-7.17, 1.38, 6.62], [-9.55, 2.76, 7.15], [-9.55, 0.0, 9.46], [-7.16, 1.38, 11.64], [-9.55, 2.76, 12.52], [-7.16, 1.38, 14.54], [-9.55, 2.76, 15.41], [-9.55, 0.0, 17.6], [-7.16, 1.38, 19.79], [-9.55, 2.76, 20.67], [-7.16, 1.38, 22.69], [-9.55, 2.76, 23.56], [-9.53, -0.01, 25.77], [-7.12, 1.35, 28.04], [-9.49, 2.77, 28.69], [-2.39, 1.38, 6.62], [-4.78, 2.76, 7.15], [-4.77, 0.0, 9.46], [-2.39, 1.38, 11.64], [-4.78, 2.76, 12.52], [-2.39, 1.38, 14.54], [-4.78, 2.76, 15.41], [-4.78, 0.0, 17.6], [-2.39, 1.38, 19.79], [-4.78, 2.76, 20.67], [-2.39, 1.38, 22.69], [-4.78, 2.76, 23.56], [-4.78, -0.01, 25.78], [-2.43, 1.35, 28.04], [-4.78, 2.78, 28.69], [-4.78, 5.52, 6.62], [-7.17, -1.38, 7.15], [-7.16, 4.14, 9.46], [-4.78, 5.51, 11.64], [-7.16, -1.38, 12.52], [-4.78, 5.51, 14.54], [-7.16, -1.38, 15.41], [-7.16, 4.14, 17.6], [-4.78, 5.51, 19.79], [-7.16, -1.38, 20.67], [-4.78, 5.51, 22.69], [-7.16, -1.38, 23.56], [-7.17, 4.13, 25.8], [-4.77, 5.53, 28.0], [-7.26, -1.37, 28.74], [-9.56, -2.76, 6.62], [-0.0, 2.76, 7.15], [-11.94, -4.13, 9.46], [-9.55, -2.76, 11.64], [0.0, 2.76, 12.52], [-9.55, -2.76, 14.54], [0.0, 2.76, 15.41], [0.0, 0.0, 17.6], [-9.55, -2.76, 19.79], [0.0, 2.76, 20.67], [-9.55, -2.76, 22.69], [0.0, 2.76, 23.56], [-0.02, -0.01, 25.77], [-9.63, -2.77, 27.96], [-0.06, 2.77, 28.69], [-0.0, 5.52, 6.62], [-2.39, 6.89, 7.15], [-2.39, 4.14, 9.46], [0.0, 5.51, 11.64], [-2.39, 6.89, 12.52], [0.0, 5.51, 14.54], [-2.39, 6.89, 15.41], [-2.39, 4.14, 17.6], [0.0, 5.51, 19.79], [-2.39, 6.89, 20.67], [0.0, 5.51, 22.69], [-2.39, 6.89, 23.56], [-2.38, 4.13, 25.8], [-11.86, 1.36, 27.96], [-2.29, 6.9, 28.74], [-10.75, 1.06, 57.37], [-8.76, 3.13, 56.1], [-8.75, 1.06, 54.81], [-10.74, 3.13, 54.83], [-10.75, 1.06, 53.51], [-8.75, 3.13, 52.31], [-10.75, 1.06, 50.37], [-8.76, 3.13, 49.16], [-8.76, 1.06, 47.83], [-10.75, 3.13, 47.84], [-10.75, 1.06, 46.52], [-8.75, 3.13, 45.3], [-10.75, 1.06, 43.36], [-8.76, 3.13, 42.15], [-8.76, 1.06, 40.82], [-10.75, 3.13, 40.84], [-10.75, 1.06, 39.51], [-8.75, 3.13, 38.3], [-10.75, 1.06, 36.36], [-8.76, 3.12, 35.16], [-8.76, 1.06, 33.82], [-10.76, 3.12, 33.84], [-10.74, 1.06, 32.54], [-8.8, 3.12, 31.27], [-10.75, -3.07, 57.37], [-8.76, -1.01, 56.1], [-8.75, 5.2, 54.81], [-10.74, -1.01, 54.83], [-10.75, -3.07, 53.51], [-8.75, -1.01, 52.31], [-10.75, -3.08, 50.37], [-8.76, -1.01, 49.16], [-8.76, 5.2, 47.83], [-10.75, -1.01, 47.84], [-10.75, -3.08, 46.52], [-8.75, -1.01, 45.3], [-10.75, -3.08, 43.36], [-8.76, -1.01, 42.15], [-8.76, 5.2, 40.82], [-10.75, -1.01, 40.84], [-10.75, -3.08, 39.51], [-8.75, -1.01, 38.3], [-10.75, -3.08, 36.36], [-8.76, -1.0, 35.17], [-8.76, 5.19, 33.82], [-10.73, -1.01, 33.84], [-10.75, -3.08, 32.54], [-8.67, -1.02, 31.25], [-2.79, 5.2, 57.37], [-0.8, 7.26, 56.1], [-0.79, 5.2, 54.81], [-2.78, 7.26, 54.83], [-2.79, 5.2, 53.51], [-0.8, 7.26, 52.31], [-2.79, 5.2, 50.37], [-0.8, 7.26, 49.16], [-0.8, 5.2, 47.83], [-2.79, 7.26, 47.84], [-2.79, 5.2, 46.52], [-0.8, 7.26, 45.3], [-2.79, 5.2, 43.36], [-0.8, 7.26, 42.15], [-0.8, 5.2, 40.82], [-2.79, 7.26, 40.84], [-2.79, 5.2, 39.51], [-0.8, 7.26, 38.3], [-2.79, 5.2, 36.36], [-0.79, 7.27, 35.17], [-0.79, 5.19, 33.82], [-2.78, 7.26, 33.88], [-2.79, 5.22, 32.59], [-0.88, 7.25, 31.25], [-2.79, 1.06, 57.37], [-0.8, 3.13, 56.1], [-0.79, 1.06, 54.81], [-2.78, 3.13, 54.83], [-2.79, 1.06, 53.51], [-0.8, 3.13, 52.31], [-2.79, 1.06, 50.37], [-0.8, 3.13, 49.16], [-0.8, 1.06, 47.83], [-2.79, 3.13, 47.84], [-2.79, 1.06, 46.52], [-0.8, 3.13, 45.3], [-2.79, 1.06, 43.36], [-0.8, 3.13, 42.15], [-0.8, 1.06, 40.82], [-2.79, 3.13, 40.84], [-2.79, 1.06, 39.51], [-0.8, 3.13, 38.3], [-2.79, 1.06, 36.36], [-0.8, 3.12, 35.16], [-0.79, 1.06, 33.82], [-2.77, 3.13, 33.84], [-2.79, 1.05, 32.52], [-0.75, 3.12, 31.27], [-6.77, 5.2, 57.37], [-4.78, -1.01, 56.1], [-4.77, 5.2, 54.81], [-6.76, -1.01, 54.83], [-6.77, 5.2, 53.51], [-4.78, -1.01, 52.31], [-6.77, 5.2, 50.37], [-4.78, -1.01, 49.16], [-4.78, 5.2, 47.83], [-6.77, -1.01, 47.84], [-6.77, 5.2, 46.52], [-4.78, -1.01, 45.3], [-6.77, 5.2, 43.36], [-4.78, -1.01, 42.15], [-4.78, 5.2, 40.82], [-6.77, -1.01, 40.84], [-6.77, 5.2, 39.51], [-4.78, -1.01, 38.3], [-6.77, 5.2, 36.36], [-4.78, -0.99, 35.17], [-4.78, 5.19, 33.84], [-6.77, -1.01, 33.88], [-6.76, 5.22, 32.59], [-4.78, -0.97, 31.32], [-6.77, 1.06, 57.37], [-4.78, 3.13, 56.1], [-4.77, 1.06, 54.81], [-6.76, 3.13, 54.83], [-6.77, 1.06, 53.51], [-4.78, 3.13, 52.31], [-6.77, 1.06, 50.37], [-4.78, 3.13, 49.16], [-4.78, 1.06, 47.83], [-6.77, 3.13, 47.84], [-6.77, 1.06, 46.52], [-4.78, 3.13, 45.3], [-6.77, 1.06, 43.36], [-4.78, 3.13, 42.15], [-4.78, 1.06, 40.82], [-6.77, 3.13, 40.84], [-6.77, 1.06, 39.51], [-4.78, 3.13, 38.3], [-6.77, 1.06, 36.36], [-4.78, 3.12, 35.17], [-4.78, 1.08, 33.85], [-6.78, 3.13, 33.84], [-6.76, 1.05, 32.52], [-4.78, 3.13, 31.31]], "largest_force_eV_per_A": 0.028}, "notes_on_the_results": {"warnings": ["In r²SCAN's narrower gaps the two crystals' bands overlap, so charge that passes between them may make the offsets too small."]}, "run_times": ["structure search with the learned potential PET-MAD and D3 (219 atoms): 194 s on 16 vCPUs (AMD EPYC).", "r²SCAN+rVV10 potentials and edges of a bulk crystal in our DFT code, 2 runs (5 to 6 atoms): 6 s each on 16 vCPUs (AMD EPYC).", "HSE06 band edges of a bulk crystal in our DFT code, 2 runs (5 to 6 atoms): 8 to 9 s each on 16 vCPUs (AMD EPYC).", "r²SCAN+rVV10 relaxation of a slab in our DFT code, 3 runs (75 to 219 atoms): 49 to 1,075 s each on 16 vCPUs (AMD EPYC, Intel Xeon).", "r²SCAN+rVV10 single point of a slab in our DFT code, 3 runs (75 to 219 atoms): 60 to 550 s each on 16 vCPUs (AMD EPYC, Intel Xeon)."]}